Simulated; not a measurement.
{"formula": "La2AgPdO6", "space_group": "P-1", "property": "orbital make-up of the electronic states", "method": {"name": "r²SCAN, with Löwdin's projections of the states", "program": "our DFT code", "known_error": "In our tests on 61 crystals, our DFT code and VASP agreed within 0.05 eV on a centre and 1 point on a share nine times in ten, but another choice of orbitals often changes a share by 10 to 60% of itself, and typically moves a centre by 0.1 eV, or by 0.3 for an early metal's d and 0.7 for a metal's p."}, "notes": ["Our DFT code projects the states on free atoms' orbitals, made orthogonal by Löwdin's method, and our own script averages over energy, so counts and shares are approximate.", "A shell's centre is the mean energy of the middle 80% of its filled states, over all its element's atoms, and its marks are the means around their 10% and 90% points. Its count includes its share of the bonds, so a formally empty shell has one too.", "What a shell has below the lowest energy that is counted, as in the 2s bands of N, O and F, is left out, so its count can be short.", "Energies are from the valence-band top, and states are counted down to −12 eV. A shell may have gaps between its marks, so its centre is a mean and needn't be a level. Weight in a distant band can pull a mark far out, and the centre too.", "The shares of the highest filled and the lowest empty state are means over any states that are degenerate with them. Those within 0.3 eV can differ, since a flatter band nearby can outweigh that state.", "The rest of the states lies in shells that aren't named, such as most elements' outer s, or in no orbital, as between the atoms. Most metals' empty p shells aren't projected on, so their neighbours' counts and shares take in part of that weight.", "The d shell of La is wide enough to take in part of the neighbours' states, so its weight in the filled states can be too high.", "The f shell of La is empty in the free atom, so its count is mixed in from other states, and its weight in the filled states depends much on the projection.", "The remaining notes are on the crystal's structure and ground state.", "r²SCAN can choose the wrong magnetic order, or give one to a crystal that really has none."], "caution": "The crystal's structure or ground state is in some doubt; see the notes after the results.", "values": {"filled_shells": {"Ag 4d": {"electrons_per_atom": 9.4, "centre_eV": -3.65, "lower_mark_eV": -5.5, "upper_mark_eV": -1.2}, "La 5d": {"electrons_per_atom": 1.1, "centre_eV": -3.24, "lower_mark_eV": -5.4, "upper_mark_eV": -1.2}, "La 4f": {"electrons_per_atom": 0.2, "centre_eV": -2.19, "lower_mark_eV": -4.6, "upper_mark_eV": -0.8}, "Pd 4d": {"electrons_per_atom": 7.9, "centre_eV": -3.88, "lower_mark_eV": -5.9, "upper_mark_eV": -0.7}, "O 2p": {"electrons_per_atom": 4.8, "centre_eV": -2.74, "lower_mark_eV": -5.4, "upper_mark_eV": -0.8}}, "shares_within_0.3_eV_of_the_valence_band_top_percent": {"O 2p": 59, "Ag 4d": 23, "Pd 4d": 11, "La 5d": 2, "La 4f": 1, "the rest": 4}, "shares_within_0.3_eV_of_the_conduction_band_bottom_percent": {"O 2p": 50, "Ag 4d": 28, "Pd 4d": 13, "La 5d": 2, "La 4f": 1, "the rest": 6}, "shares_of_the_highest_filled_state_percent": {"O 2p": 62, "Ag 4d": 33, "La 5d": 1, "La 4f": 1, "the rest": 3}, "shares_of_the_lowest_empty_state_percent": {"O 2p": 49, "Pd 4d": 21, "Ag 4d": 21, "La 5d": 2, "La 4f": 1, "the rest": 6}, "other_spins_edge_below_the_valence_band_top_eV": 0.2, "other_spins_edge_above_the_conduction_band_bottom_eV": 1.2, "top_and_bottom_have_opposite_spins": true}, "structure": {"cell": {"a": 5.66, "b": 6.126, "c": 7.798, "alpha": 90.19, "beta": 90.59, "gamma": 94.18}, "sites": [["Ag", "1a", 0, 0, 0], ["Ag", "1h", 0.5, 0.5, 0.5], ["La", "2i", 0.0101, 0.4295, 0.2493], ["La", "2i", 0.4717, 0.9262, 0.2505], ["Pd", "1b", 0, 0, 0.5], ["Pd", "1e", 0.5, 0.5, 0], ["O", "2i", 0.1129, 0.9587, 0.7419], ["O", "2i", 0.1565, 0.7225, 0.4406], ["O", "2i", 0.2132, 0.6675, 0.0465], ["O", "2i", 0.3088, 0.1766, 0.4515], ["O", "2i", 0.3262, 0.2074, 0.0583], ["O", "2i", 0.3884, 0.451, 0.757]], "relaxed_in": "r²SCAN", "starting_structure": "a guess, made by putting other elements into another crystal's structure, and relaxing or resizing it with learned potentials"}, "ground_state": {"method": "r²SCAN", "program": "our DFT code", "energy_above_hull_meV_per_atom": 14, "magnetic_order": "ferromagnetic"}, "notes_on_the_results": {"notes": ["The remaining notes are on the crystal's structure and ground state.", "The crystal's relaxation began in space group P2_1/c with 20 atoms in the primitive cell, and didn't keep that symmetry.", "Without a U, the gap in r²SCAN of a compound with moments on an open d shell can be several times too narrow."]}, "run_times": {"this_property": ["Our DFT code, r²SCAN single point with density of states (40 atoms, 4×4×4 k-mesh, 7×7×7 k-mesh for the density of states, spin-polarised): 8.7 min on 16 vCPUs (AMD EPYC)."]}}